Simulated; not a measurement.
{"formula": "RhPdSi2", "space_group": "Pmc2_1", "property": "Bader charges", "method": {"name": "r²SCAN, with Bader's analysis of the density", "program": "our DFT code", "known_error": "In our tests on over 100 crystals, our DFT code's and VASP's mean charges of an element differed by 0.01 e in the median, and by about 0.3 e at most, in perchlorates, where our DFT code's match a calculation with all the electrons."}, "notes": ["A Bader charge is not an oxidation state: in a salt it's usually smaller, and in an alloy it also counts how the atoms share the space.", "Our own script averages the atoms' charges, and gives any maximum of the density on a bond between two like atoms of a non-metal or metalloid to those atoms.", "Electrons between the atoms, as in an electride, count as an atom's unless the density has a maximum there."], "values": {"mean_charges_e": {"Rh": -0.85, "Pd": -0.63, "Si": 0.74}, "mean_basin_volumes_Å3": {"Rh": 16.8, "Pd": 16.8, "Si": 11.6}}, "structure": {"cell": {"a": 3.325, "b": 6.197, "c": 5.526}, "sites": [["Rh", "2a", 0, 0.0556, 0], ["Pd", "2b", 0.5, 0.4481, 0.0022], ["Si", "2a", 0, 0.3078, 0.3257], ["Si", "2b", 0.5, 0.1706, 0.6842]], "relaxed_in": "r²SCAN", "starting_structure": "a guess, made by putting other elements into another crystal's structure, and relaxing or resizing it with learned potentials"}, "ground_state": {"method": "r²SCAN", "program": "our DFT code", "energy_above_hull_meV_per_atom": 0, "magnetic_order": "none"}, "run_times": {"this_property": ["Our DFT code, r²SCAN single point with Bader charges (8 atoms, 792 k-points): 48 s on 4 vCPUs (AMD EPYC)."]}}